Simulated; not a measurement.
{"formula": "Fr2AuI7", "space_group": "I4/mmm", "property": "orbital make-up of the electronic states", "method": {"name": "r²SCAN+rVV10, with Löwdin's projections of the states", "program": "our DFT code", "known_error": "In our tests on 61 crystals, our DFT code and VASP agreed within 0.05 eV on a centre and 1 point on a share nine times in ten, but another choice of orbitals often changes a share by 10 to 60% of itself, and typically moves a centre by 0.1 eV, or by 0.3 for an early metal's d and 0.7 for a metal's p."}, "notes": ["Our DFT code projects the states on free atoms' orbitals, made orthogonal by Löwdin's method, and our own script averages over energy, so counts and shares are approximate.", "A shell's centre is the mean energy of the middle 80% of its filled states, over all its element's atoms, and its marks are the means around their 10% and 90% points. Its count includes its share of the bonds, so a formally empty shell has one too.", "Energies are from the valence-band top, and states are counted down to −12 eV, or −17 for I 5p. A shell may have gaps between its marks, so its centre is a mean and needn't be a level. Weight in a distant band can pull a mark far out, and the centre too.", "The shares of the highest filled and the lowest empty state are means over any states that are degenerate with them. Those within 0.3 eV can differ, since a flatter band nearby can outweigh that state.", "The rest of the states lies in shells that aren't named, such as most elements' outer s, or in no orbital, as between the atoms. Most metals' empty p shells aren't projected on, so their neighbours' counts and shares take in part of that weight.", "These states are calculated without spin–orbit coupling, which would split Au 5d and I 5p.", "The remaining notes are on the crystal's structure and ground state.", "Nearly all the compounds of Fr from which the hull is built are copies of like elements' compounds, so a missing competing phase is likelier than usual.", "With spin–orbit coupling a gap in r²SCAN+rVV10 is usually too narrow, so it needn't be nearer the real one than the gap without."], "caution": "The crystal's structure or ground state is in some doubt; see the notes after the results.", "values": {"filled_shells": {"Au 5d": {"electrons_per_atom": 9.5, "centre_eV": -4.13, "lower_mark_eV": -5.2, "upper_mark_eV": -2.0}, "I 5p": {"electrons_per_atom": 5.3, "centre_eV": -1.7, "lower_mark_eV": -4.4, "upper_mark_eV": -0.5}}, "shares_within_0.3_eV_of_the_valence_band_top_percent": {"I 5p": 95, "Au 5d": 1, "the rest": 4}, "shares_within_0.3_eV_of_the_conduction_band_bottom_percent": {"I 5p": 75, "Au 5d": 20, "the rest": 4}, "shares_of_the_highest_filled_state_percent": {"I 5p": 96, "the rest": 4}, "shares_of_the_lowest_empty_state_percent": {"I 5p": 72, "Au 5d": 23, "the rest": 5}}, "structure": {"cell": {"a": 8.642, "c": 12.354}, "sites": [["Fr", "4d", 0, 0.5, 0.25], ["Au", "2a", 0, 0, 0], ["I", "2b", 0, 0, 0.5], ["I", "4e", 0, 0, 0.2641], ["I", "8h", 0.2186, 0.2186, 0]], "relaxed_in": "r²SCAN+rVV10", "starting_structure": "a guess, made by putting other elements into another crystal's structure, with its cell estimated from like compounds, by learned potentials and a fit to DFT's volumes"}, "ground_state": {"method": "r²SCAN+rVV10", "program": "our DFT code", "energy_above_hull_meV_per_atom": 18, "magnetic_order": "none"}, "notes_on_the_results": {"notes": ["The remaining notes are on the crystal's structure and ground state.", "In our tests on compounds of Rh, Ir, Pd, Pt or Au with oxygen or a halogen, so narrow a gap in r²SCAN+rVV10 was typically 45 to 65% narrower than HSE06's, which may itself be too wide."]}, "run_times": {"this_property": ["Our DFT code, r²SCAN+rVV10 single point with density of states (10 atoms, 5×5×5 k-mesh, 9×9×9 k-mesh for the density of states): 42 s on 16 vCPUs (Intel Xeon)."]}}